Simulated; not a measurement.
{"series": "Adsorption of trimethylsilyl compounds, Me3SiX, on hydroxylated α-Al₂O₃(0001), with 15.3 bridging OH per nm², beyond DFT", "what_changes": "the group X", "about": "These values are gathered from the members' own records, and the series may have further members that aren't given here. A pair of members is compared in the methods that have both. The methods disagree on it if two put it in opposite orders, each by more than any stated margin, and it's otherwise too close to tell if one is within that margin. Signs are counted likewise. A percentage is null where the mean size is within the margin. Agreement between methods doesn't show that they're right.", "quantities": [{"quantity": "adsorption energy, in eV", "methods_and_checks": ["Plane-wave PAW DFT, with one adsorbate in a periodic slab's cell. A learned potential proposed the poses, r²SCAN+rVV10 relaxed the best, and the other functionals took its lowest structure, which they relaxed again on metals and left as it was elsewhere, so another form may be lower in them. Each value is for the lowest structure found in which the adsorbate stays whole, counted from the clean slab and the free adsorbate, and is negative for binding. A member that reacted in every start, or in effect in its lowest structure, is missing. Reactions weren't searched for and no barrier was calculated, so a member with no remark on a lower product may be only metastable too. Members can also differ in their cell, as each one's coverage shows, and unlike surfaces in their slab's thickness and in how fully they're ended. The methods beyond DFT are single points on r²SCAN+rVV10's structures. The RPA takes the whole slab and PBEsol's orbitals, and rSE adds renormalised single excitations. A CCSD(T)-corrected value is RPA+rSE's on the slab, or failing that r²SCAN+rVV10's, plus CCSD(T)'s difference from it on a capped cluster."], "members": [{"member": "SiMe3Cl", "note": "0.7 per nm²; hydrogen-bonded; in r²SCAN+rVV10 its class is unchecked against measurements; in RPA+rSE its class is unchecked against measurements", "RPA+rSE": -0.47, "RPA": -0.35, "r²SCAN+rVV10": -0.54, "rev-vdW-DF2": -0.49, "RPBE-D3": -0.59, "HSE06-D3": -0.64, "ωB97M-V": -0.57}, {"member": "SiMe3(OMe)", "note": "0.7 per nm²; hydrogen-bonded; in r²SCAN+rVV10 its class is unchecked against measurements; in RPA+rSE its class is unchecked against measurements", "RPA+rSE": -0.68, "RPA": -0.5, "r²SCAN+rVV10": -0.74, "rev-vdW-DF2": -0.66, "RPBE-D3": -0.77, "HSE06-D3": -0.8, "ωB97M-V": -0.78}, {"member": "SiMe3(NMe2)", "note": "0.7 per nm²; hydrogen-bonded; in r²SCAN+rVV10 its class is unchecked against measurements; in RPA+rSE its class is unchecked against measurements", "RPA+rSE": -0.73, "RPA": -0.52, "r²SCAN+rVV10": -0.82, "rev-vdW-DF2": -0.74, "RPBE-D3": -0.88, "HSE06-D3": -0.9, "ωB97M-V": -0.86}], "agreement": {"margin": 0.05, "all methods": {"on_each_member's_sign": {"agree": 3, "disagree": 0}, "on_each_pair's_order": {"agree": 2, "disagree": 0, "too_close_to_tell": 1}}, "RPA against RPA+rSE": {"on_each_member's_sign": {"agree": 3, "disagree": 0}, "on_each_pair's_order": {"agree": 2, "disagree": 0, "too_close_to_tell": 1}, "mean_difference": 0.17, "mean_absolute_difference_as_percent_of_the_mean_size": 27.1, "mean_absolute_difference_in_changes_between_members_as_percent_of_their_mean_size": 34.6}, "r²SCAN+rVV10 against RPA+rSE": {"on_each_member's_sign": {"agree": 3, "disagree": 0}, "on_each_pair's_order": {"agree": 2, "disagree": 0, "too_close_to_tell": 1}, "mean_difference": -0.0733, "mean_absolute_difference_as_percent_of_the_mean_size": 11.7, "mean_absolute_difference_in_changes_between_members_as_percent_of_their_mean_size": 11.5}, "rev-vdW-DF2 against RPA+rSE": {"on_each_member's_sign": {"agree": 3, "disagree": 0}, "on_each_pair's_order": {"agree": 2, "disagree": 0, "too_close_to_tell": 1}, "mean_difference": -0.00333, "mean_absolute_difference_as_percent_of_the_mean_size": 2.7, "mean_absolute_difference_in_changes_between_members_as_percent_of_their_mean_size": 15.4}, "RPBE-D3 against RPA+rSE": {"on_each_member's_sign": {"agree": 3, "disagree": 0}, "on_each_pair's_order": {"agree": 2, "disagree": 0, "too_close_to_tell": 1}, "mean_difference": -0.12, "mean_absolute_difference_as_percent_of_the_mean_size": 19.1, "mean_absolute_difference_in_changes_between_members_as_percent_of_their_mean_size": 23.1}, "HSE06-D3 against RPA+rSE": {"on_each_member's_sign": {"agree": 3, "disagree": 0}, "on_each_pair's_order": {"agree": 2, "disagree": 0, "too_close_to_tell": 1}, "mean_difference": -0.153, "mean_absolute_difference_as_percent_of_the_mean_size": 24.5, "mean_absolute_difference_in_changes_between_members_as_percent_of_their_mean_size": 19.2}, "ωB97M-V against RPA+rSE": {"on_each_member's_sign": {"agree": 3, "disagree": 0}, "on_each_pair's_order": {"agree": 2, "disagree": 0, "too_close_to_tell": 1}, "mean_difference": -0.11, "mean_absolute_difference_as_percent_of_the_mean_size": 17.6, "mean_absolute_difference_in_changes_between_members_as_percent_of_their_mean_size": 11.5}}}]}